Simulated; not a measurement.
{"property": "cleavage with guests", "host": "Al", "host_structure": "fcc", "plane": "(1 1 1)", "guest": "P on Al sites", "coverage": "3.63 per nm², which is 1 in 4 of the plane's own cells", "series": ["The cleavage of fcc Al on (1 1 1), with guests on Al sites, 1 in 4 cells", "The cleavage of fcc Al on (1 1 1), with P on Al sites"], "definition": "The guests lie in an ordered sheet at the cut. The work of separation is the energy to part the crystal at a cut, per unit area, and so is the sum of the two new faces' energies. The rigid one moves the two sides apart with no atom relaxed, and the traction is its slope with the opening. The relaxed work's change for each guest is the guest's energy on the new face less that in the crystal, which is the segregation energy in Rice and Wang's theory of embrittlement. A negative one weakens the crystal. The number of guests is fixed, as in a fast fracture, and every cell is neutral. The relaxed work takes them from their lowest form in the crystal to their lowest on a face, and the rigid one parts the crystal as it has relaxed around them. The rigid values are those of one cut. The cut one layer further along, or one that leaves the guests on the other half, can be weaker. Other defects of the same atoms in the crystal, such as an interstitial guest beside a vacancy, weren't searched, and may be lower. The z axis is the plane's normal, so a slab's upper face is (1 1 1).", "method": "r²SCAN in VASP 6.6.1 (a patched build), on 28 sites that are 16.1 Å thick, in a cell of 5.64 × 5.64 Å at 60°, with about 12.5 Å of vacuum once they're apart. The learned potential PET-MAD ranked the plane's cuts, of which r²SCAN's lowest was taken, and searched the clean faces for a reconstruction in this cell. It then relaxed the guest from the faces' outermost Al sites, and from each sort of Al site in the crystal, in 22 relaxations. r²SCAN relaxed the lowest forms, and every value and structure here is DFT's. In the crystal the plane's lattice and the cell's lean were held, and its height relaxed on the coarser mesh, so the traction at no opening isn't quite zero. The guest was given no moment of its own in its relaxations. Proposed forms in which a layer peels off, or a whole dense plane of a clean face slides onto other sites, were left out, since in a metastable crystal they begin another phase. The slab's middle, with 4 of its atoms, was held as in the crystal. The rest was relaxed on 48 k-points, and the energy is on 121 k-points, with Methfessel–Paxton smearing of 0.4 eV and, where its faces differ, a dipole correction. A relaxation had that only if the slab has a gap and its two vacuum levels differ by over 1 eV. The closed cell has the same points in the plane, and its cut was opened by lengthening its third vector, with fewer points along that as it opens, which can move the curve's tail by up to 3% of the work. All values are from plane waves to 600 eV and the PAW datasets Al and P_h. Stresses were corrected for the basis's Pulay stress. The clean cells were run without spin. PBEsol, RPBE and r²SCAN+rVV10 repeated the key energies, and the traction at r²SCAN's peak, as single points on its structures, strained to their own lattices, but for r²SCAN+rVV10, which is on r²SCAN's. The other functionals had the starting moments of r²SCAN's magnetic states, and tried no others. Bader's charges are from critic2. Neighbours are listed out to 3.44 Å, or to 1.22 times the nearest one's distance if that is more, and gaps are those on the k-mesh. There is no spin–orbit coupling, zero-point motion or temperature.", "known_errors": "On the cases calculated so far, the main method missed its check against published measurements, most of them taken from abstracts or at second hand: against solutes' measured enthalpies of segregation to elements' surfaces, the sign was right in 63 of 69. The size was off by 85% (0.33 eV) at the median of 30, and typically 1.7 times the measured one, and the order was right in 87% of the pairs whose measurements differ by over 30%. In a few tests, a finer k-mesh, a thicker slab or single points in a second code, our DFT code, moved a guest's change in the relaxed work by about 0.01 eV, or under 1% of its cell's work. A harder search of 9 random cases moved none by over 0.01 eV. Those forms are included, but a face, or a guest on a site, may have a lower one too. The changes in the rigid work and the traction depend far more on the guest's form, and on how it lies to the cut: with N in AlN, two equally low forms give the first as 0.0 and −1.0 eV. ", "change_in_the_relaxed_work_eV_per_guest": {"r2SCAN": -0.9, "PBEsol": -0.6, "RPBE": -0.84, "r2SCAN+rVV10": -0.85}, "agreement_on_that_change": "The methods agree on the sign. They span 0.3 eV, or 38% of their mean size.", "change_in_the_relaxed_work_percent": {"r2SCAN": -27.8, "PBEsol": -17.5, "RPBE": -31.2, "r2SCAN+rVV10": -22.3}, "change_in_the_rigid_work_eV_per_guest": {"r2SCAN": -0.35, "PBEsol": -0.21, "RPBE": -0.27, "r2SCAN+rVV10": -0.33}, "change_in_the_peak_traction_percent": {"r2SCAN": -13.8, "PBEsol": -6.1, "RPBE": -9.2, "r2SCAN+rVV10": -12.9}, "agreement_on_the_traction's_change": "The methods agree on the sign. They span 7.7 percentage points, or 73% of their mean size.", "relaxed_work_of_separation_J_per_m2": {"with_guests": {"r2SCAN": 1.364, "PBEsol": 1.611, "RPBE": 1.041, "r2SCAN+rVV10": 1.712}, "clean": {"r2SCAN": 1.89, "PBEsol": 1.954, "RPBE": 1.514, "r2SCAN+rVV10": 2.2}}, "peak_traction_GPa": {"with_guests": {"r2SCAN": 11.7, "PBEsol": 11.4, "RPBE": 9.81, "r2SCAN+rVV10": 12.2}, "clean": {"r2SCAN": 13.6, "PBEsol": 12.1, "RPBE": 10.8, "r2SCAN+rVV10": 14.0}}, "cut": {"bonds_broken_in_the_cell": "12 Al–Al of 2.82 Å", "outermost_atoms": "4 Al on both faces", "gap_between_its_atomic_planes_ang": 2.3}, "perfect_crystal_r2SCAN": {"space_group": "Fm-3m (225)", "conventional_cell_to_which_the_indices_refer": {"a_ang": 3.988}, "atoms": [{"element": "Al", "neighbours_ang": "12 Al at 2.820", "bader_charge_e": 0.0}]}, "guest_in_the_crystal_r2SCAN": {"distance_from_the_cut's_middle_ang": 1.13, "neighbours_ang": "6 Al at 2.789, 6 Al at 2.820", "bader_charge_e": -1.76, "expansion_along_the_normal_on_the_coarser_mesh_ang": -0.1, "that_on_the_finer_mesh_estimated_from_its_remaining_stress_ang": -0.03, "starts_on_the_coarser_mesh": [{"start": "one of the search's", "ended": "as the one given"}, {"start": "one of the search's", "energy_eV": 0.0}], "structure": {"cell_ang": [[5.64, 0.0, 0.0], [2.82, 4.884, 0.0], [-2.82, -1.628, 16.021]], "atoms_ang": ["Al 1.410 0.814 1.120", "Al 2.820 1.628 3.419", "Al 4.230 2.442 5.722", "Al 5.641 3.257 8.015", "Al 7.050 4.070 10.337", "Al 8.466 4.888 12.608", "Al 2.825 3.253 1.124", "Al 4.230 4.070 3.419", "Al 5.641 4.884 5.718", "Al 7.050 5.697 8.015", "Al 8.460 6.513 10.313", "Al 9.870 7.320 12.608", "Al 11.280 8.141 14.877", "Al 4.230 0.820 1.124", "Al 5.640 1.628 3.419", "Al 7.050 2.444 5.718", "Al 8.459 3.257 8.015", "Al 9.870 4.071 10.313", "Al 11.275 4.888 12.608", "Al 12.690 5.699 14.877", "Al 5.635 3.253 1.124", "Al 7.050 4.070 3.396", "Al 8.459 4.884 5.718", "Al 9.870 5.699 8.010", "Al 11.280 6.513 10.313", "Al 12.690 7.327 12.613", "Al 14.100 8.141 14.877", "P 9.870 5.699 14.877"]}}, "guest_on_a_face_r2SCAN": {"face": "upper", "height_over_the_host's_outermost_atom_ang": 0.35, "neighbours_ang": "2 Al at 2.378, 1 Al at 2.394, 1 Al at 2.515, 1 Al at 3.305", "bader_charge_e": -2.11, "work_function_eV": {"upper_face": 4.36, "lower_face": 4.1}, "starts_on_the_coarser_mesh": [{"start": "one of the search's", "ended": "as the one given"}], "structure": {"cell_ang": [[5.64, 0.0, 0.0], [2.82, 4.884, 0.0], [0.0, 0.0, 26.3]], "atoms_ang": ["Al 1.407 0.816 6.186", "Al 2.822 1.631 8.514", "Al 4.232 2.445 10.833", "Al 5.640 3.256 13.158", "Al 7.049 4.056 15.493", "Al 8.445 4.883 17.716", "Al 2.819 3.262 6.183", "Al 4.227 4.074 8.516", "Al 5.643 4.890 10.826", "Al 7.050 5.699 13.158", "Al 8.477 6.528 15.462", "Al 9.822 7.315 18.225", "Al 11.740 8.451 20.055", "Al 4.226 0.819 6.175", "Al 5.635 1.630 8.514", "Al 7.052 2.448 10.829", "Al 8.460 3.256 13.158", "Al 9.871 4.076 15.465", "Al 11.258 4.899 17.742", "Al 13.433 6.164 20.044", "Al 5.635 3.262 6.186", "Al 7.049 4.077 8.514", "Al 8.460 4.890 10.831", "Al 9.870 5.699 13.158", "Al 11.270 6.525 15.478", "Al 12.659 7.333 17.718", "Al 14.283 9.231 20.391", "P 9.835 7.202 20.737"]}}, "clean_slab_r2SCAN": {"work_function_eV": 4.08, "largest_move_from_the_crystal's_sites_ang": 0.04}, "rigid_opening_with_guests_r2SCAN": {"columns": ["opening_ang", "energy_J_per_m2", "traction_GPa"], "rows": ["0 | 0.0 | -0.72", "0.25 | 0.131 | 9.36", "0.45 | 0.348 | 11.7", "0.5 | 0.407 | 11.7", "0.65 | 0.579 | 11.2", "0.9 | 0.833 | 9.1", "1.4 | 1.197 | 5.48", "2.2 | 1.491 | 2.36", "apart | 1.687 | –"]}, "rigid_opening_clean_r2SCAN": {"columns": ["opening_ang", "energy_J_per_m2", "traction_GPa"], "rows": ["0 | 0.0 | 0.33", "0.25 | 0.172 | 11.3", "0.45 | 0.427 | 13.6", "0.65 | 0.695 | 12.9", "0.9 | 0.986 | 10.3", "1.4 | 1.387 | 5.84", "2.2 | 1.692 | 2.41", "apart | 1.893 | –"]}, "run_times": ["r²SCAN relaxation of the crystal, in VASP (1 atoms): 97 s on 16 vCPUs (AMD EPYC).", "a search of cuts and their faces on the learned potential PET-MAD (7 atoms): 77 s on 16 vCPUs (AMD EPYC).", "r²SCAN relaxation of a slab, in VASP (7 atoms): 46 s on 16 vCPUs (AMD EPYC).", "r²SCAN relaxation of a slab, from a shake, in VASP (7 atoms): 198 s on 16 vCPUs (AMD EPYC).", "a search of faces in a wider cell on the learned potential PET-MAD (28 atoms): 206 s on 16 vCPUs (AMD EPYC).", "r²SCAN relaxation of a slab, in VASP, 2 runs (28 atoms): 111 to 471 s each on 32 vCPUs (AMD EPYC).", "r²SCAN relaxation of a slab, from a shake, in VASP (28 atoms): 769 s on 32 vCPUs (AMD EPYC).", "a search of a guest's sites on the learned potential PET-MAD (28 atoms): 102 s on 16 vCPUs (AMD EPYC).", "r²SCAN single point of the closed cell, in VASP, 3 runs (28 atoms): 97 to 332 s each on 32 vCPUs (AMD EPYC, Intel Xeon).", "r²SCAN single point of a slab, in VASP, 4 runs (28 atoms): 180 to 1,111 s each on 32 vCPUs (AMD EPYC).", "r²SCAN single point of a partly opened cut, in VASP, 13 runs (28 atoms): 197 to 394 s each on 32 vCPUs (AMD EPYC, Intel Xeon).", "PBEsol relaxation of the crystal, in VASP (1 atoms): 20 s on 16 vCPUs (AMD EPYC).", "PBEsol single point of the closed cell, in VASP, 2 runs (28 atoms): 77 to 165 s each on 32 vCPUs (AMD EPYC).", "PBEsol single point of a slab, in VASP, 4 runs (28 atoms): 72 to 339 s each on 32 vCPUs (AMD EPYC, Intel Xeon).", "PBEsol single point of a partly opened cut, in VASP, 2 runs (28 atoms): 100 to 110 s each on 32 vCPUs (AMD EPYC, Intel Xeon).", "RPBE relaxation of the crystal, in VASP (1 atoms): 23 s on 16 vCPUs (AMD EPYC).", "RPBE single point of the closed cell, in VASP, 2 runs (28 atoms): 101 to 106 s each on 32 vCPUs (AMD EPYC).", "RPBE single point of a slab, in VASP, 4 runs (28 atoms): 60 to 318 s each on 32 vCPUs (AMD EPYC, Intel Xeon).", "RPBE single point of a partly opened cut, in VASP, 2 runs (28 atoms): 93 to 137 s each on 32 vCPUs (AMD EPYC, Intel Xeon).", "r²SCAN+rVV10 single point of the closed cell, in VASP, 2 runs (28 atoms): 144 to 231 s each on 32 vCPUs (AMD EPYC, Intel Xeon).", "r²SCAN+rVV10 single point of a slab, in VASP, 4 runs (28 atoms): 183 to 430 s each on 32 vCPUs (AMD EPYC).", "r²SCAN+rVV10 single point of a partly opened cut, in VASP, 2 runs (28 atoms): 258 to 382 s each on 32 vCPUs (AMD EPYC).", "r²SCAN relaxation of the crystal with its guest, in VASP, 2 runs (28 atoms): 226 to 1,231 s each on 32 vCPUs (AMD EPYC)."]}